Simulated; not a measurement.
{"formula": "LaYSb", "space_group": "I4/mmm", "property": "a calculation that gave no result", "of": {"calculation": "magnetocrystalline anisotropy", "settings": {"functional": "r2SCAN", "self-consistent": false}}, "method": {"name": "magnetocrystalline anisotropy, for the crystal as relaxed in r²SCAN+rVV10", "program": "dft"}, "notes": ["The remaining notes are on the crystal's structure and ground state.", "r²SCAN+rVV10 can give a metal moments that are too large, or that the real one lacks, and can choose the wrong order."], "structure": {"cell": {"a": 4.608, "c": 17.597}, "sites": [["La", "4e", 0, 0, 0.1789], ["Y", "4c", 0, 0.5, 0], ["Sb", "4e", 0, 0, 0.3714]], "relaxed_in": "r²SCAN+rVV10", "starting_structure": "a guess, made by putting other elements into another crystal's structure, and relaxing or resizing it with learned potentials"}, "ground_state": {"method": "r²SCAN+rVV10", "program": "dft", "energy_above_hull_meV_per_atom": 2, "magnetic_order": "ferromagnetic"}, "notes_on_the_results": {"notes": ["The anisotropy is not settled, since the spins' response to spin–orbit coupling could not be solved."]}, "run_times": {"this_calculation": ["r²SCAN single point with force-theorem magnetic anisotropy, stopped by an error (6 atoms, 243 k-points, spin-polarised): 24 s on 16 vCPUs (AMD EPYC)."]}}